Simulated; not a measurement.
{"title": "Ordered monolayers of R–SO₃H (R = phenyl) on bare wurtzite ZnO(10-10)", "method": "Plane-wave PAW DFT in VASP 6.6.1, at 0 K with no vibrations. rev-vdW-DF2 relaxed the structures, and r²SCAN+rVV10, optB88-vdW and BEEF-vdW are single points on those. The three vdW-DFs use VASP's recommended PAW datasets at 500 eV, and r²SCAN+rVV10 harder ones at 600 eV. The single points have real-space projectors, a dipole correction and on a metal a finer mesh of k-points than the relaxations. Smearing is Gaussian, of 0.15 eV on a metal and otherwise 0.03, and energies are extrapolated to none. At each density, rigid molecules with extended chains were packed from random starts, the learned potential PET-MAD-S with D3 relaxed and varied the best of those, and DFT relaxed the lowest few. The free molecule is the lowest of up to four conformers, with its chain extended. A second search on the potential began from the lowest arrangements of the heads and their protons that it had found with ethyl tails.", "known_errors": "This kind of calculation missed our marks against measured monolayers, each of which was compared at its measured density, or else at the one with the lowest energy per molecule. For 33 layers the change of work function was off by 0.5 to 0.6 eV (69 to 87%, by the functional), mostly too negative, which is about as poor as guessing one value. Only 8 of those were measured from a clean face, and there rev-vdW-DF2 was off by 0.4 eV (56%). The tilts of 22 were off by 23° (109%), mostly too large. The thicknesses of 13 were off by 18%, and the densities of 18 by 19%, both mostly too small. The energies are unchecked. A second, harder search of 55 random layers found a packing over 0.1 eV lower for 3 of them, by up to 0.3 eV (16%). It moved their changes of work function, which depend strongly on the packing, by about 0.14 eV (12%) on average, and by up to 1.6 eV. Finer k-points moved 16 layers' energies by at most 0.02 eV (0.3% on average). The layer is a perfect crystal with at most three molecules in its cell, on a flat face. So small a cell can space the heads unevenly, which overstates a layer's crowding. A real layer has disordered chains, domains and pinholes, and may rebuild the face, as thiolates do on Cu, Ag and Au by binding adatoms. The search started from the stated form of the head, with acidic protons free to move, so another form may be lower. No barrier to forming the layer, or to its falling apart, was calculated. The energies leave out the entropy that a gas loses on binding, and any solvent, so they don't by themselves say which density forms. ", "face": {"name": "bare wurtzite ZnO(10-10)", "made": "The slab was cut from the bulk crystal, with 4 bilayers, of which the lowest 2 are held. Its back is bare and relaxed. It keeps the lattice constants of r²SCAN+rVV10, and was relaxed again in each layer's own cell."}, "molecule": {"formula": "C₆H₆O₃S", "smiles": "OS(=O)(=O)c1ccccc1", "R": "phenyl"}, "equation": "R–SO₃H → RSO₃* + H*", "notation": "* marks what is on the face, and a negative energy is downhill from the clean face and the gas. The H* is on one of the face's anions. A tilt is from the face's normal, and the thickness runs from the clean face's highest atom to each molecule's highest, both other than H, and is averaged over the cell's molecules. The change of work function is that of the vacuum level over the face, against that under the slab. It leaves out band bending.", "layers": [{"molecules_per_nm²": 3.98, "area_per_molecule_Å²": 25.1, "molecules_in_the_cell": 2, "k_points": "2×3", "energy_of_the_equation_per_molecule_eV": {"rev-vdW-DF2": -2.68, "r²SCAN+rVV10": -2.97, "optB88-vdW": -2.99, "BEEF-vdW": -2.41}, "energy_per_area_in_rev-vdW-DF2_eV_per_nm²": -10.7, "change_of_work_function_eV": {"rev-vdW-DF2": -0.8, "r²SCAN+rVV10": -0.72, "optB88-vdW": -0.8, "BEEF-vdW": -0.66}, "tilt_of_each_tail_degrees": [46, 19], "thickness_Å": 6.5, "each_molecule's_bonds_to_the_face_Å": ["O–Zn 1.98", "O–Zn 1.97, O–Zn 1.97"], "packings_relaxed_with_the_potential": 479, "DFT's_other_packings_above_it_eV_per_molecule": [0.03, 0.03, 0.03]}, {"molecules_per_nm²": 2.98, "area_per_molecule_Å²": 33.5, "molecules_in_the_cell": 1, "k_points": "3×3", "energy_of_the_equation_per_molecule_eV": {"rev-vdW-DF2": -2.9, "r²SCAN+rVV10": -3.23, "optB88-vdW": -3.2, "BEEF-vdW": -2.68}, "energy_per_area_in_rev-vdW-DF2_eV_per_nm²": -8.7, "change_of_work_function_eV": {"rev-vdW-DF2": -0.74, "r²SCAN+rVV10": -0.68, "optB88-vdW": -0.74, "BEEF-vdW": -0.63}, "tilt_of_each_tail_degrees": [54], "thickness_Å": 5.8, "each_molecule's_bonds_to_the_face_Å": ["O–Zn 1.98, O–Zn 2.03"], "packings_relaxed_with_the_potential": 208, "DFT's_other_packings_above_it_eV_per_molecule": [0.0, 0.08]}, {"molecules_per_nm²": 2.39, "area_per_molecule_Å²": 41.9, "molecules_in_the_cell": 2, "k_points": "2×2", "energy_of_the_equation_per_molecule_eV": {"rev-vdW-DF2": -2.95, "r²SCAN+rVV10": -3.31, "optB88-vdW": -3.24, "BEEF-vdW": -2.64}, "energy_per_area_in_rev-vdW-DF2_eV_per_nm²": -7.0, "change_of_work_function_eV": {"rev-vdW-DF2": -0.68, "r²SCAN+rVV10": -0.63, "optB88-vdW": -0.68, "BEEF-vdW": -0.58}, "tilt_of_each_tail_degrees": [26, 90], "thickness_Å": 5.2, "each_molecule's_bonds_to_the_face_Å": ["O–Zn 2.04, O–Zn 2.05", "O–Zn 2.01, O–Zn 2.17"], "packings_relaxed_with_the_potential": 476, "DFT's_other_packings_above_it_eV_per_molecule": [0.0, 0.07]}], "between_the_densities": {"molecules_per_nm²_with_the_lowest_energy_per_molecule": {"rev-vdW-DF2": 2.39, "r²SCAN+rVV10": 2.39, "optB88-vdW": 2.39, "BEEF-vdW": 2.98}, "one_density_is_within_0.05_eV_of_the_lowest_in_every_method": true, "energy_of_each_added_molecule_eV": {"from 2.39 to 2.98 per nm²": {"rev-vdW-DF2": -2.7, "r²SCAN+rVV10": -2.9, "optB88-vdW": -3.1, "BEEF-vdW": -2.8}, "from 2.98 to 3.98 per nm²": {"rev-vdW-DF2": -2.0, "r²SCAN+rVV10": -2.2, "optB88-vdW": -2.4, "BEEF-vdW": -1.6}}, "note": "An added molecule's energy is a small difference between two layers, which magnifies their errors several times."}, "structure_of_one_layer": {"molecules_per_nm²": 3.98, "cell_Å": [[-6.451, 5.196, 0.0], [-3.226, -5.196, 0.0], [0.0, 0.0, 36.0]], "atoms_Å": ["Zn -8.07 0.16 1.34 held", "O -4.84 1.97 1.00 held", "Zn -3.23 2.58 1.82 held", "O -6.46 -0.66 1.96 held", "Zn -6.45 5.18 3.88 held", "O -6.45 1.94 3.77 held", "Zn -4.84 2.56 4.68 held", "O -8.06 -0.67 4.76 held", "Zn -8.06 -0.02 6.64", "O -4.84 1.93 6.58", "Zn -6.45 2.54 7.54", "O -6.44 4.53 7.61", "Zn -6.37 -0.10 9.49", "O -6.47 1.90 9.42", "Zn -4.86 2.40 10.48", "O -8.06 -0.74 10.47", "Zn -4.84 0.16 1.34 held", "O -4.84 -3.22 1.00 held", "Zn -3.23 -2.62 1.82 held", "O -3.23 -0.66 1.96 held", "Zn -6.45 -0.02 3.88 held", "O -3.22 1.94 3.77 held", "Zn -4.84 -2.64 4.68 held", "O -4.84 -0.67 4.76 held", "Zn -4.83 -0.05 6.66", "O -4.84 -3.25 6.60", "Zn -3.24 2.54 7.59", "O -6.47 -0.66 7.59", "Zn -3.28 -0.01 9.53", "O -3.25 1.97 9.49", "Zn -4.88 -2.56 10.54", "O -4.82 -0.66 10.43", "Zn -1.62 0.16 1.34 held", "O -8.07 1.97 1.00 held", "Zn -6.45 2.58 1.82 held", "O -6.46 4.54 1.96 held", "Zn -3.23 -0.02 3.88 held", "O -3.22 -3.26 3.77 held", "Zn -8.06 2.56 4.68 held", "O -1.61 -0.67 4.76 held", "Zn -1.61 -0.03 6.65", "O -8.09 1.96 6.60", "Zn -3.25 -2.63 7.60", "O -3.21 -0.65 7.62", "Zn -6.42 5.17 9.46", "O -3.28 -3.27 9.52", "Zn -1.63 -2.68 10.35", "O -1.60 -0.69 10.37", "O -3.68 -3.16 14.01", "S -4.63 -4.01 13.33", "O -5.46 -3.28 12.29", "O -4.02 -5.21 12.70", "C -5.82 -4.56 14.52", "C -6.93 -5.31 14.13", "C -7.83 -5.74 15.10", "C -7.61 -5.43 16.45", "C -6.50 -4.69 16.83", "C -5.59 -4.25 15.87", "H -7.10 -5.55 13.08", "H -8.70 -6.32 14.80", "H -8.33 -5.77 17.20", "H -6.33 -4.44 17.88", "H -4.71 -3.65 16.14", "O -6.92 0.11 12.91", "S -6.67 1.55 12.92", "O -5.35 1.94 12.33", "O -7.79 2.30 12.28", "C -6.58 2.13 14.59", "C -5.57 3.02 14.96", "C -5.53 3.46 16.29", "C -6.48 3.02 17.21", "C -7.49 2.14 16.81", "C -7.54 1.68 15.50", "H -4.84 3.37 14.23", "H -4.74 4.15 16.60", "H -6.44 3.38 18.24", "H -8.24 1.81 17.53", "H -8.33 1.00 15.17", "H -7.94 -0.44 11.41", "H -1.43 -0.43 11.35"]}, "run_times": ["rev-vdW-DF2 relaxation of a molecule in VASP, with the learned potential PET-MAD-S choosing the steps (16 atoms): 421 s on 32 vCPUs (Intel Xeon).", "single points of a molecule in VASP, in rev-vdW-DF2, optB88-vdW, BEEF-vdW (16 atoms): 269 s on 32 vCPUs (AMD EPYC).", "single points of a molecule in VASP, in r²SCAN+rVV10 (16 atoms): 225 s on 32 vCPUs (AMD EPYC).", "search over packings with the learned potential PET-MAD-S and D3, 12 runs (72 to 112 atoms): 504 to 1,384 s each on 32 vCPUs (AMD EPYC, Intel Xeon).", "rev-vdW-DF2 relaxation in VASP, with the learned potential PET-MAD-S choosing the steps, 10 runs (80 to 112 atoms): 312 to 2,547 s each on 32 vCPUs (AMD EPYC, Intel Xeon).", "rev-vdW-DF2 relaxation in VASP, with the learned potential PET-MAD-S choosing the steps, 9 runs (32 to 48 atoms): 478 to 1,682 s each on 16 vCPUs (AMD EPYC, Intel Xeon).", "single points in VASP, in rev-vdW-DF2, optB88-vdW, BEEF-vdW, 3 runs (80 to 112 atoms): 1,004 to 2,690 s each on 32 vCPUs (AMD EPYC).", "single points in VASP, in r²SCAN+rVV10, 6 runs (32 to 112 atoms): 491 to 2,944 s each on 32 vCPUs (AMD EPYC, Intel Xeon).", "single points in VASP, in rev-vdW-DF2, with spin, 2 runs (80 to 112 atoms): 830 to 960 s each on 32 vCPUs (AMD EPYC).", "single points in VASP, in rev-vdW-DF2, optB88-vdW, BEEF-vdW, 3 runs (32 to 48 atoms): 689 to 1,126 s each on 16 vCPUs (AMD EPYC).", "search over packings with the learned potential PET-MAD-S and D3, 6 runs (44 to 48 atoms): 170 to 440 s each on 16 vCPUs (AMD EPYC, Intel Xeon).", "single points in VASP, in rev-vdW-DF2, with spin (48 atoms): 551 s on 16 vCPUs (Intel Xeon)."]}